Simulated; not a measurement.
{"property": "local vibrational modes of a defect", "host": "hafnon, HfSiO₄", "formula": "HfSiO4", "defect": "F on a site of O paired with a vacancy of O", "symbol": "F_O–v_O", "charge": "-1", "space_group_of_the_host": "I4_1/amd", "series": ["Local modes of F on a site of O paired with another defect, in hafnon, HfSiO₄", "Local modes of F_O–v_O in hafnon, HfSiO₄, by charge", "Local modes of F_O–v_O(-1) across hosts"], "method": "Every value is calculated by DFT, and not measured, in the plane-wave PAW program VASP 6.6.1, and is in the meta-GGA r²SCAN unless it's under another method's name. The cell has 96 sites, on the lattice of r²SCAN in our DFT code, with one mean-value k-point, a cutoff of 500 eV and the PAW files F_GW_new, Hf_sv_GW, O_GW_new and Si. Its charge has a uniform background, and its forces no correction for that. Each run began with a rough one in PBEsol, from neutral atoms, whose mismatch in charge can set off a BRMIX warning there. The form and spin that it starts from were the lowest at this charge in HSE06, in a search of many sites, shapes and spins in our DFT code, on an earlier build, in which this charge is stable for some Fermi levels. That leaves out states whose carrier spreads into the host's bands. Such a search misses a lower form in about 4% of cases. r²SCAN relaxed that start, and moved the light atom (F#1) by ±0.02 Å along three axes. The other force constants began as the perfect supercell's in r²SCAN, with guessed springs for new bonds. Those that a local mode needs were then calculated, by further moves along it, until at least 95% of it lay along calculated moves. That analysis is by our own code. To compare methods, the screened hybrid HSE06 and the GGAs PBEsol and RPBE were each set to relax the defect in that cell, and to move one light atom there along its stiffest axis. All keep that one lattice. Each method's own would change its values. There is no dispersion term, spin–orbit coupling, temperature or zero-point expansion of the lattice.", "lab_check": "For modes of heavier atoms, r²SCAN passed a check against 45 measured lines in semiconductors, with none in an oxide. It found no mode for one. Its harmonic values of the rest were 2.0% off on average and 9% at worst, and its changes between defects in one host were 8% off, with the right sign in 269 of the 270 that were over 3%. HSE06 was about 2% off, and PBEsol and RPBE 3 to 4% too low. Over both H and heavier atoms, 45 isotope shifts were 4.6% off. Most of the measured lines were read in abstracts, reviews and tables, and no mode in a gap of the host's bands was among them.", "known_error": "In 95 defects in oxides, nitrides and other crystals with wide gaps, a cell of about twice this size changed local modes by 0.5% on average and 2.6% at most, but for one that relaxed otherwise. A 2×2×2 k-mesh changed those of about 120 defects by 0.2% on average and 3% at most. Harder PAW files at 950 eV changed 115 defects' modes by 0.5% on average and 7% at most. Moving every atom changed three defects' by at most 0.2%. A mode near a band's edge can count as local in one cell and not in another, and one can be missed if it's weakly localised, above all in a gap, or if it lies mostly on a displaced neighbour. Under 1,000 cm⁻¹ HSE06's values, which come from its forces, are now and then rough. ", "definitions": "A local mode here lies outside the perfect crystal's phonon bands (over 1% above their top, or in a gap and 2.5% clear of them), and has at least 30% of its kinetic energy on the light atoms and their neighbours. The defect's other atoms may have modes of their own, which are given apart, and only where they were calculated and lie over 2% above the bands. The point group is that of the atoms within about 3 Å of the defect, to 0.05 Å. Modes that it makes degenerate are given as one, at their mean, since the cell's shape and its k-points can split them, and can lower the point group too. Wavenumbers are harmonic unless they're called anharmonic, and are for each element's commonest isotope. Whether a mode shows in infrared absorption or Raman scattering isn't calculated. A light atom's force constants and own wavenumbers are with every other atom held, along its three principal axes, and aren't lines of a spectrum. Its quartiles are those of the wavenumbers among which its kinetic energy along that axis is shared once all atoms move. Inside the host's bands these are rough, since they rest mostly on the perfect crystal's force constants, and are no sharp lines. A small v is a vacancy.", "structure_in_r²SCAN": {"shape": "One F lies on a 3-fold site of O, with 2 Hf at 2.06 to 2.22 Å, 1 O at 2.38 Å and 1 Si at 2.57 Å. A 3-fold site of O is empty, 2.57 Å from the F. Of the host's other atoms, these have drawn together: Hf–Si from 3.61 to 2.78 Å and Si–Si from 3.61 to 2.61 Å.", "point_group": "Cs", "atoms_Å": {"F#1": "0.000 0.000 0.000", "Hf#2": "0.002 2.028 -0.358", "Hf#3": "0.002 -1.316 -1.784", "O#4": "0.002 0.756 -2.257", "Si#5": "0.002 -2.248 1.237"}, "largest_force_left_eV/Å": 0.007}, "electrons_in_r²SCAN": {"net_spin_μB": 0, "least_gap_within_one_spin_at_the_k_point_eV": 1.47, "energies_of_other_net_spins_above_it_unrelaxed_eV": {"2 μB": 1.19}}, "top_of_the_host's_phonon_bands_in_r²SCAN": "1117 cm⁻¹, from the force constants of a perfect cell of 180 sites. Those lack the long-range field of the longest longitudinal optical waves, which may lie higher, or in a gap. Without that field a gap among the optical bands can also close, and a mode in it then isn't listed.", "local_modes": "In r²SCAN none was found about F#1, whose motion is shared among the host's own modes, or only weakly localised.", "light_atoms_in_r²SCAN": [{"atom": "F#1", "neighbours_Å": {"Hf#2": 2.059, "Hf#3": 2.217, "O#4": 2.381, "Si#5": 2.566}, "principal_axes": [{"axis": "0.00 0.95 -0.32", "force_constant_eV/Å²": 14.3, "own_wavenumber_cm⁻¹": 452, "quartiles_cm⁻¹": [440, 450, 470]}, {"axis": "0.00 -0.32 -0.95", "force_constant_eV/Å²": 8.44, "own_wavenumber_cm⁻¹": 348, "quartiles_cm⁻¹": [310, 340, 370]}, {"axis": "1.00 0.00 0.00", "force_constant_eV/Å²": 2.38, "own_wavenumber_cm⁻¹": 184, "quartiles_cm⁻¹": [140, 160, 170]}]}], "own_wavenumber_of_F#1_along_its_stiffest_axis": {"by_method_cm⁻¹": {"r²SCAN": 452, "HSE06": 443, "PBEsol": 428, "RPBE": 428}, "methods'_range_as_%_of_their_mean": 5.5}, "bonds_by_method_Å": {"F#1–Hf#2": {"r²SCAN": 2.059, "HSE06": 2.06, "PBEsol": 2.072, "RPBE": 2.083}}, "host_crystal": {"primitive_cell_Å": ["3.2906 3.2906 2.9854", "-3.2906 -3.2906 2.9854", "3.2906 -3.2906 -2.9854"], "supercell_matrices": {"96 sites": [[-2, 0, 0], [0, 0, -2], [-2, -2, -2]]}}, "run_times": ["r²SCAN relaxation, force constants and local modes, in VASP, in the small cell (95 atoms): 1,981 s on 16 vCPUs (Intel Xeon).", "HSE06 relaxation and displacements, in VASP, in the small cell (95 atoms): 4,490 s on 32 vCPUs (AMD EPYC).", "PBEsol relaxation and displacements, in VASP, in the small cell (95 atoms): 745 s on 16 vCPUs (Intel Xeon).", "RPBE relaxation and displacements, in VASP, in the small cell (95 atoms): 594 s on 16 vCPUs (AMD EPYC).", "r²SCAN single point at another spin, in VASP, in the small cell (95 atoms): 261 s on 16 vCPUs (Intel Xeon)."]}